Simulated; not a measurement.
{"formula": "BaBiF7", "space_group": "Pa-3", "property": "effective masses", "method": {"name": "r²SCAN without spin–orbit coupling or phonons, as the bare bands' conductivity masses, averaged over each edge's carriers at 300 K", "program": "The DFT code and BoltzTraP2 26.3.1", "known_error": "We have no test on bands as narrow as its holes', whose masses depend strongly on the functional, and whose real carriers often hop as small polarons, while in our tests the electrons' masses of 12 semiconductors were 8% off HSE06's."}, "notes": ["The distance to the next band is the least at one k-point, among the states within 0.1 eV of the edge.", "A density-of-states mass gives the effective density of states at 300 K, and can lie under the conductivity mass where a band isn't parabolic.", "Spin–orbit coupling on its heavy atoms can change the masses markedly.", "Values are capped at 50 mₑ. A heavier mass is only rough, and the interpolation's noise can make it far too light.", "Coordinates of k are in the reciprocal axes of the conventional cell.", "The remaining notes are on the crystal's structure and ground state.", "The gap of a halide in r²SCAN is typically 25 to 35% too narrow, by our tests."], "caution": "Some of these results are doubtful; see the notes after them.", "structure": {"cell": {"a": 10.051}, "sites": [["Ba", "4a", 0, 0, 0], ["Ba", "4b", 0.5, 0.5, 0.5], ["Bi", "8c", 0.2225, 0.2225, 0.2225], ["F", "8c", 0.3396, 0.3396, 0.3396], ["F", "24d", 0.0466, 0.1158, 0.2552], ["F", "24d", 0.097, 0.1268, 0.7729]], "relaxed_in": "r²SCAN", "starting_structure": "a guess, made by putting other elements into another crystal's structure, and relaxing or resizing it with learned potentials"}, "values": {"electron_mass_mₑ": 0.87, "electron_density_of_states_mass_mₑ": 0.83, "effective_density_of_conduction_states_at_300_K_per_cm3": 1.9e+19, "conduction_bottom_at": "Γ", "distance_to_the_next_conduction_band_eV": 0.48, "hole_mass_mₑ": "over 50", "hole_density_of_states_mass_mₑ": 40, "effective_density_of_valence_states_at_300_K_per_cm3": 6.3e+21, "valence_top_at": "Γ", "distance_to_the_next_valence_band_eV": 0.0}, "ground_state": {"method": "r²SCAN", "program": "dft", "energy_above_hull_meV_per_atom": 0, "magnetic_order": "none"}, "notes_on_the_results": {"notes": ["Holes, whose edge lies at Γ: 55 mₑ in all directions. Their density-of-states mass, with all bands and valleys, is 39.6 mₑ. Two bands meet at the edge, to within 5 meV.", "With spin–orbit coupling the valence top is at a point near k = (0.17, 0, 0), so the holes' masses may differ from these."]}, "run_times": {"this_property": ["r²SCAN single point with band energies, 9 runs (72 atoms, 3×3×3 k-mesh): from 9 s (bands at 1 k-point) to 2.7 min (bands at 160 k-points) on 16 vCPUs (AMD EPYC), summing to 11 min.", "BoltzTraP2, band interpolation and Boltzmann transport (72 atoms, 42 bands, 81 irreducible k-points): 5 s on 4 vCPUs (Intel Xeon).", "Together these used 3.1 vCPU-hours."]}}